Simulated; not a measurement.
{"material": "amorphous Si₈₀Sc₂₀ oxide", "family": "silicate, aluminate and oxynitride glasses", "design": {"Al": 0, "Mg": 0, "Sr": 0, "La": 0, "Y": 0, "Sc": 20, "Ta": 0, "Ti": 0, "nitrogen": 0}, "nominal_atomic_percent": {"Si": 27.59, "Sc": 6.9, "O": 65.52}, "method": "One small cell of this glass, which a learned potential quenched from the melt. r²SCAN in the DFT code relaxed the atoms without spin, in a cell whose volume the potential had set, and HSE06 was run on the result. A gap lies between a cell's highest filled and lowest empty levels at Γ, so tail and defect states count. The formation energy is from the elements' crystals and O₂ and N₂ molecules, with no correction. The quench is many orders of magnitude faster than any real melt's, and the glass has no hydrogen or pores, so a deposited film may be denser or lighter. This composition may crystallise or unmix when it is really melted.", "check_against_measurements": "None of these values has been checked against measurements.", "atoms_in_the_cell": {"O": 53, "Sc": 6, "Si": 22}, "shows_crystalline_order": false, "formation_energy_ev_per_atom": -3.069, "r2scan_gap_ev": 4.284, "hse06_gap_ev": 5.652, "relaxation": {"converged": true, "steps": 6, "energy_change_ev": -0.105, "largest_force_left_ev_per_angstrom": 0.068}, "structure_from_the_learned_potential": {"cubic_cell_side_angstrom": 10.619, "positions_angstrom": {"O": [[3.101, 6.668, 6.505], [10.38, 9.46, 7.044], [9.08, 7.792, 8.785], [8.219, 0.176, 6.448], [1.127, 3.023, 4.381], [5.665, 0.508, 7.091], [1.285, 6.274, 4.636], [0.949, 3.899, 10.511], [9.609, 6.41, 6.648], [9.23, 1.422, 0.731], [9.637, 9.484, 4.511], [10.21, 5.164, 1.8], [9.363, 10.413, 9.288], [6.858, 2.121, 5.269], [1.768, 1.263, 9.547], [5.763, 4.412, 0.259], [6.728, 2.469, 9.401], [5.338, 0.656, 2.55], [5.195, 6.168, 2.043], [1.834, 9.689, 0.905], [7.71, 10.537, 2.469], [3.953, 9.133, 7.081], [3.482, 8.172, 1.803], [2.018, 4.271, 2.242], [0.751, 8.97, 9.434], [7.607, 5.699, 8.267], [5.355, 4.499, 8.254], [5.821, 8.626, 2.812], [3.512, 7.446, 9.017], [3.379, 1.296, 0.981], [6.371, 10.185, 4.752], [4.074, 2.767, 9.605], [10.047, 5.305, 9.0], [6.566, 3.973, 2.779], [5.539, 7.021, 7.371], [1.198, 8.597, 3.255], [9.427, 7.665, 2.497], [9.538, 1.725, 3.373], [3.481, 2.416, 3.368], [10.594, 1.078, 5.732], [9.406, 3.463, 5.348], [1.341, 3.78, 7.768], [10.164, 10.153, 2.04], [6.538, 5.058, 5.911], [2.966, 10.495, 3.169], [10.043, 2.563, 8.775], [4.113, 0.147, 9.211], [3.865, 7.182, 4.11], [8.745, 5.565, 3.891], [3.232, 4.654, 4.63], [2.984, 0.994, 6.988], [7.708, 5.912, 1.422], [1.594, 6.384, 0.631]], "Sc": [[1.334, 1.833, 7.54], [0.4, 0.119, 10.6], [7.356, 3.911, 4.599], [8.456, 1.634, 9.483], [2.289, 7.942, 10.388], [10.268, 5.382, 5.206]], "Si": [[2.365, 9.252, 2.359], [9.005, 6.082, 2.374], [4.661, 7.488, 2.746], [10.007, 9.077, 8.585], [4.171, 0.046, 7.547], [10.238, 8.889, 3.126], [5.52, 3.532, 9.537], [9.651, 10.306, 5.9], [6.731, 0.672, 5.892], [2.855, 6.216, 4.981], [0.305, 3.952, 9.013], [6.314, 5.053, 1.633], [9.042, 0.746, 2.173], [9.083, 6.287, 8.146], [6.295, 10.138, 3.158], [3.362, 1.376, 9.991], [4.018, 7.562, 7.508], [3.812, 1.115, 2.51], [6.241, 5.555, 7.393], [2.48, 3.635, 3.637], [10.302, 2.333, 4.663], [1.059, 4.968, 1.12]]}}, "structure_relaxed_by_dft": {"cubic_cell_side_angstrom": 10.619, "positions_angstrom": {"O": [[3.13, 6.657, 6.489], [10.395, 9.5, 7.054], [9.088, 7.787, 8.743], [8.215, 0.175, 6.411], [1.14, 3.058, 4.383], [5.687, 0.549, 7.119], [1.302, 6.253, 4.621], [0.905, 3.879, 10.531], [9.615, 6.393, 6.623], [9.25, 1.418, 0.759], [9.66, 9.484, 4.516], [10.195, 5.181, 1.801], [9.358, 10.405, 9.299], [6.861, 2.108, 5.232], [1.762, 1.232, 9.545], [5.752, 4.416, 0.26], [6.716, 2.454, 9.446], [5.337, 0.673, 2.551], [5.176, 6.187, 2.027], [1.823, 9.679, 0.904], [7.709, 10.573, 2.53], [4.024, 9.124, 7.075], [3.487, 8.195, 1.798], [2.011, 4.298, 2.233], [0.745, 8.977, 9.433], [7.632, 5.661, 8.283], [5.363, 4.474, 8.255], [5.831, 8.638, 2.804], [3.457, 7.426, 8.984], [3.368, 1.269, 0.972], [6.305, 10.178, 4.776], [4.06, 2.757, 9.612], [10.107, 5.327, 8.968], [6.536, 4.009, 2.791], [5.558, 7.004, 7.429], [1.205, 8.597, 3.245], [9.428, 7.655, 2.515], [9.576, 1.722, 3.38], [3.491, 2.431, 3.349], [10.605, 1.104, 5.738], [9.416, 3.489, 5.328], [1.356, 3.685, 7.823], [10.157, 10.138, 2.042], [6.531, 5.067, 5.926], [2.955, 10.509, 3.168], [9.97, 2.584, 8.792], [4.125, 0.13, 9.222], [3.877, 7.214, 4.107], [8.697, 5.561, 3.867], [3.282, 4.676, 4.594], [3.009, 0.975, 7.014], [7.692, 5.93, 1.397], [1.568, 6.373, 0.597]], "Sc": [[1.341, 1.771, 7.544], [0.392, 0.087, 10.616], [7.323, 3.931, 4.604], [8.427, 1.63, 9.523], [2.287, 7.918, 10.372], [10.251, 5.401, 5.154]], "Si": [[2.368, 9.259, 2.353], [8.975, 6.076, 2.364], [4.666, 7.505, 2.735], [9.999, 9.084, 8.582], [4.205, 0.032, 7.565], [10.246, 8.878, 3.124], [5.505, 3.526, 9.548], [9.661, 10.331, 5.893], [6.718, 0.681, 5.879], [2.873, 6.23, 4.96], [0.288, 3.928, 9.024], [6.3, 5.068, 1.628], [9.056, 0.744, 2.201], [9.098, 6.275, 8.123], [6.279, 10.149, 3.18], [3.363, 1.361, 9.982], [4.041, 7.548, 7.501], [3.806, 1.118, 2.505], [6.257, 5.538, 7.419], [2.492, 3.66, 3.625], [10.323, 2.361, 4.667], [1.034, 4.97, 1.115]]}}, "run_times": ["a learned potential's quench at 7 K/ps in LAMMPS, 4 melts to a run, 4 runs (400 to 403 atoms): 4,394 to 4,517 s each on 4 vCPUs (AMD EPYC).", "a learned potential's quench of 6 small cells in LAMMPS (81 atoms): 215 s on 4 vCPUs (AMD EPYC).", "r²SCAN relaxation, 6 runs (79 to 81 atoms): 36 to 144 s each on 16 vCPUs (AMD EPYC, Intel Xeon).", "r²SCAN single point, 6 runs (79 to 81 atoms): 6 to 30 s each on 16 vCPUs (AMD EPYC, Intel Xeon).", "HSE06 single point, 6 runs (79 to 81 atoms): 28 to 114 s each on 16 vCPUs (AMD EPYC, Intel Xeon)."]}